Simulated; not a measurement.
{"reaction": "SiCl(CH3)3 + Si(NH2)(OSiH3)3 → Si(CH3)3(NHSi(OSiH3)3) + HCl", "site": "Si(NH2)(OSiH3)3 stands for an amino group on oxide. The surface is silicon oxynitride.", "what": "Exchange. It breaks Si–Cl and H–N, and makes Si–N and H–Cl.", "about": "In area-selective deposition, unwanted growth often starts at a few sites or flaws of the surface that should stay bare. This is one first reaction at such a site, of a precursor, a fragment of one, an inhibitor, a co-reactant or a by-product. The second reactant is a small molecule that stands for one site of a surface, and its other groups only cap the bonds that would go on into the solid. It's free in the gas, so it lacks the solid's stiffness, crowding and neighbouring sites, and a cap that bends round and binds can set a value or a trend. Each molecule is taken as a monomer, though some dimerise, as many of Al's do. The entropies and rates are those of two free molecules, so they don't give a chance of sticking to a surface. The reaction was listed by rule, so the same pair may react faster in another way, and its molecules may never have been made. A complex may be held by a cap, and needn't be the lowest. Formulas show which atoms were joined at the start, and no multiple bonds.", "method": {"program": "PySCF 2.15.1, in Gaussian basis sets with density fitting. Elements beyond Kr have scalar-relativistic core potentials, and lighter ones no relativity.", "search": "The learned potential OrbMol-v2 searched each molecule's shapes, conformers and spins. It sought the path from random guesses with the bonds half made, and by drawing the free molecules together, and followed each saddle down on both sides. Isomers of one complex are taken to interconvert freely.", "structures": "The lowest few forms of each molecule and the lowest path's saddles were relaxed in ωB97X-D3(BJ), in def2-TZVP with def2-SVP on C and H. So were that path's intermediates, and the reactants' complex and the deepest one where the potential binds them by over 34 kJ/mol, in one whole spin. That functional also gave the harmonic vibrations (by finite differences), the dipoles, the Mayer bond orders and the Hirshfeld charges, whose free atoms are spherical, spin-restricted Hartree–Fock ones.", "energies": "Single points on those structures in def2-TZVPD, with no counterpoise correction. ωB97M-V is the main method, and each molecule has the spin that is lowest in it. Open shells are unrestricted, and so is a singlet saddle, pair's complex or molecule with a partly filled d shell, where ωB97X-D3(BJ) finds that lower. Those states were tested for stability only in that functional, from which the others start. The d⁰ molecules of Cr, Ru and Os were tested too, unless a doubt says otherwise, but are taken as open shells only where all four functionals prefer that by 8 kJ/mol or more, since exact exchange favours it. Other singlet molecules are restricted and untested. r²SCAN has no exact exchange, and usually puts barriers too low. Spin–orbit coupling is left out, but for the levels of free O, OH and halogen atoms, which are from separate first-order PBE0 runs in our DFT code.", "thermal_terms": "Ideal gases at 1 bar, of rigid rotors with unscaled harmonic vibrations, each in one conformer. The entropy of modes under about 100 cm⁻¹ is damped by Grimme's formula. All the methods share these terms.", "rates": "Transition-state theory from the free reactants over each saddle, with Eckart's tunnelling. That is in series with their meeting, as hard spheres 5 Å across, and with the products' parting, by detailed balance with such a meeting (or for a single product, with its falling apart at kT/h). They're forward rates, in the limit of high pressure, with any complex in a steady state. An error of 10 kJ/mol changes one eightfold at 300 °C. The shared entropies' error can be tenfold too, and isn't in the spread."}, "known_errors": ["Against measurements on small molecules, ωB97M-V missed three of our five marks. Its reaction enthalpies are off by 7 kJ/mol on average (8%) in 27 cases with no transition metal, which passed, and by 20 (24%) in 14 with one, which missed. Its 16 rates of abstraction are off threefold on average, which passed. Its 12 other rates are off twentyfold, and their changes between like cases by 106%, which missed. The worst are its only two of transition metals: Ti(NMe2)4 with NH3 is ten million times too slow, for no known reason, and Fe(CO)4 with H2, which changes spin, 20,000 times too fast. Its 20 activation energies are off by 7 kJ/mol (42%), which missed. In that order CCSD(T), which lacks that Ti case, is off by 6%, 16%, elevenfold, eightfold and 21%. Four more cases have no calculated rate. Nearly all the rates are of silanes and germanes, and none is of Mo, W, Ru, Rh or Ir, nor of an exchange between centres, a silylation, an addition to an oxo or a transfer of O.", "In 47 random cases with a rate, most of them small, a separate search from other random starts gave one over ten times higher in 1 (2%), by 300,000 times, and over ten times lower in 2.", "DFT refines only the potential's lowest saddle for a stage, unless that fails. ", "No site's model was checked against a measurement on a surface. So a small difference between two sites may be chance."], "molecules": {"SiCl(CH3)3": {"spin": "singlet", "reacting_bonds": ["Si–Cl 2.08 Å, order 1.09"], "charges_e": ["Si +0.39"], "dipole_D": 2.32, "symmetry_number": 3}, "Si(NH2)(OSiH3)3": {"spin": "singlet", "reacting_bonds": ["H–N 1.01 Å, order 0.93"], "dipole_D": 1.16, "symmetry_number": 1}, "Si(CH3)3(NHSi(OSiH3)3)": {"spin": "singlet", "reacting_bonds": ["Si–N 1.75 Å, order 1.01"], "charges_e": ["Si +0.43"], "dipole_D": 1.21, "symmetry_number": 1}, "HCl": {"spin": "singlet", "reacting_bonds": ["H–Cl 1.28 Å, order 0.99"], "dipole_D": 1.26, "symmetry_number": 1}}, "reaction_enthalpy_at_298_K_kJ_mol": {"ωB97M-V": 34.1, "PW6B95-D3(BJ)": 34.3, "PBE0-D3(BJ)": 35.4, "r²SCAN-D4": 37.8, "range": "3.7 kJ/mol, 10% of their mean size", "signs": "agree"}, "of_which_zero_point_kJ_mol": -9.6, "reaction_entropy_at_298_K_J_mol_K": -42.7, "ωB97M-V_reaction_free_energy_at_1_bar_kJ_mol": {"100 °C": 50.7, "200 °C": 56.0, "300 °C": 61.4, "400 °C": 66.8}, "paths": [{"whole_spin": "singlet", "tries": 248, "path": "The lowest found. A lower one may exist.", "stages": [{"saddle_between": "the reactants' complex and an intermediate that of the reacting bonds has only the old H–N and the new Si–N, by descents on the potential, whose saddle is like this one", "imaginary_mode_cm-1": "90i", "enthalpy_over_the_free_reactants_at_298_K_kJ_mol": {"ωB97M-V": 72.8, "PW6B95-D3(BJ)": 67.3, "PBE0-D3(BJ)": 73.2, "r²SCAN-D4": 78.4, "range": "11.1 kJ/mol, 15% of their mean size", "signs": "agree"}, "of_which_zero_point_kJ_mol": 13.9, "entropy_at_298_K_J_mol_K": -232.2, "parting": ["Si–Cl 2.44 Å, order 0.60", "H–N 1.02 Å, order 0.89"], "forming": ["Si–N 2.02 Å, order 0.65", "H–Cl 2.48 Å, order 0.00"], "charge_on_the_first_reactants_atoms_e": -0.15, "structure_Å": "C 0.00 0.00 0.00; H 0.04 -0.67 -0.87; H 0.79 -0.29 0.71; H 0.23 1.02 -0.34; Si -1.70 0.00 0.77; C -1.73 1.23 2.23; H -2.66 1.13 2.80; H -0.89 1.11 2.94; H -1.69 2.26 1.85; C -2.92 0.88 -0.35; H -2.63 1.94 -0.40; H -3.94 0.83 0.04; H -2.93 0.45 -1.37; Cl -2.59 -2.06 -0.19; N -1.36 -1.44 2.16; H -0.71 -1.07 2.85; H -0.92 -2.19 1.63; Si -2.85 -2.04 2.94; O -2.95 -3.63 2.76; Si -2.57 -4.85 1.72; H -2.57 -6.09 2.53; H -3.56 -4.96 0.63; H -1.20 -4.63 1.19; O -4.15 -1.24 2.42; Si -5.46 -1.64 1.48; H -6.66 -1.42 2.34; H -5.41 -3.07 1.09; H -5.54 -0.76 0.30; O -2.63 -1.64 4.50; Si -3.61 -0.91 5.61; H -3.75 0.53 5.28; H -4.95 -1.55 5.61; H -2.97 -1.07 6.93"}, {"saddle_between": "an intermediate that of the reacting bonds has only the old H–N and the new Si–N and the products' complex, by descents on the potential, whose saddle is like this one", "imaginary_mode_cm-1": "568i", "enthalpy_over_the_free_reactants_at_298_K_kJ_mol": {"ωB97M-V": 10.6, "PW6B95-D3(BJ)": 7.7, "PBE0-D3(BJ)": -0.8, "r²SCAN-D4": 0.3, "range": "11.4 kJ/mol, of values near zero", "signs": "too near zero to tell"}, "of_which_zero_point_kJ_mol": -4.7, "entropy_at_298_K_J_mol_K": -211.4, "parting": ["Si–Cl 3.80 Å, order 0.04", "H–N 1.34 Å, order 0.33"], "forming": ["Si–N 1.80 Å, order 0.90", "H–Cl 1.51 Å, order 0.63"], "charge_on_the_first_reactants_atoms_e": -0.03, "structure_Å": "C 0.00 0.00 0.00; H -1.03 -0.13 0.35; H 0.00 -0.09 -1.10; H 0.32 1.02 0.25; Si 1.15 -1.24 0.78; C 1.06 -1.21 2.63; H 1.48 -0.26 3.00; H 1.64 -2.04 3.06; H 0.02 -1.29 3.00; C 2.89 -1.03 0.16; H 2.94 -1.09 -0.94; H 3.29 -0.05 0.46; H 3.54 -1.82 0.58; Cl 2.51 -4.75 1.35; N 0.66 -2.89 0.26; H 0.73 -2.98 -0.76; H 1.59 -3.72 0.73; Si -0.78 -3.71 0.85; O -0.64 -3.89 2.44; Si -0.10 -4.94 3.60; H 0.16 -6.28 3.01; H -1.19 -5.05 4.60; H 1.11 -4.38 4.25; O -2.08 -2.79 0.56; Si -3.26 -2.15 1.52; H -2.66 -1.17 2.46; H -3.94 -3.22 2.29; H -4.23 -1.46 0.64; O -0.90 -5.10 0.05; Si -0.04 -6.32 -0.64; H 0.49 -7.24 0.38; H 1.05 -5.74 -1.46; H -0.98 -7.05 -1.53"}], "lowest_complexes_found": [{"what": "an intermediate that of the reacting bonds has only the old H–N and the new Si–N", "enthalpy_over_the_free_reactants_at_298_K_kJ_mol": {"ωB97M-V": 17.2, "PW6B95-D3(BJ)": 15.6, "PBE0-D3(BJ)": 10.4, "r²SCAN-D4": 14.3, "range": "6.8 kJ/mol, 47% of their mean size", "signs": "agree"}, "entropy_at_298_K_J_mol_K": -207.1, "parting": ["Si–Cl 3.89 Å, order 0.03", "H–N 1.11 Å, order 0.66"], "forming": ["Si–N 1.83 Å, order 0.85", "H–Cl 1.80 Å, order 0.38"], "other_bonds_between_the_two": ["Cl–Si 3.33 Å, order 0.14"], "charge_on_the_first_reactants_atoms_e": -0.09}]}], "rates": {"°C": [100, 200, 300, 400], "log10_rate_constant_cm3_per_molecule_and_s": {"ωB97M-V": [-28.7, -26.4, -24.9, -23.8], "PW6B95-D3(BJ)": [-28.0, -25.8, -24.4, -23.3], "PBE0-D3(BJ)": [-28.8, -26.5, -24.9, -23.8], "r²SCAN-D4": [-29.5, -27.0, -25.4, -24.2], "range": [1.5, 1.2, 1.0, 0.9]}, "ωB97M-V_log10_chance_per_collision": [-19.2, -16.9, -15.4, -14.3], "ωB97M-V_limited_at_300_°C_by": "a saddle", "ωB97M-V_tunnelling_factor_at_the_highest_saddle": [1.0, 1.0, 1.0, 1.0]}, "run_times": ["search over shapes, conformers and spins, with the learned potential OrbMol-v2, 3 runs (2 to 19 atoms): 10 to 65 s each on 4 vCPUs (AMD EPYC, Intel Xeon).", "ωB97X-D3(BJ) relaxations and vibrations, and single points in four functionals, in PySCF (14 atoms): 279 s on 8 vCPUs (Intel Xeon).", "ωB97X-D3(BJ) relaxations and vibrations, and single points in four functionals, in PySCF (19 atoms): 1,183 s on 16 vCPUs (AMD EPYC).", "search over shapes, conformers and spins, with the learned potential OrbMol-v2 (31 atoms): 125 s on 16 vCPUs (Intel Xeon).", "ωB97X-D3(BJ) relaxations and vibrations, and single points in four functionals, in PySCF (31 atoms): 2,613 s on 32 vCPUs (AMD EPYC).", "ωB97X-D3(BJ) relaxations and vibrations, and single points in four functionals, in PySCF (2 atoms): 8 s on 4 vCPUs (AMD EPYC).", "search for a reaction's path, with the learned potential OrbMol-v2, 2 runs (33 atoms): 1,220 to 2,166 s each on 16 vCPUs (AMD EPYC, Intel Xeon).", "ωB97X-D3(BJ) saddle search and vibrations, and single points in four functionals, in PySCF, 2 runs (33 atoms): 3,978 to 4,671 s each on 32 vCPUs (AMD EPYC).", "ωB97X-D3(BJ) relaxation of a complex, its vibrations, and single points in four functionals, in PySCF (33 atoms): 4,979 s on 32 vCPUs (Intel Xeon)."]}